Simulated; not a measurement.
{"formula": "Ti2Rh5P", "space_group": "Pbam", "property": "Bader charges", "method": {"name": "r²SCAN, with Bader's analysis of the density", "program": "our DFT code", "known_error": "In our tests on over 100 crystals, our DFT code's and VASP's mean charges of an element differed by 0.01 e in the median, and by about 0.3 e at most, in perchlorates, where our DFT code's match a calculation with all the electrons."}, "notes": ["Sites are numbered by element in the order of the structure's list, and are given only where an element's atoms differ by 0.05 e or more.", "A Bader charge is not an oxidation state: in a salt it's usually smaller, and in an alloy it also counts how the atoms share the space.", "Our own script averages the atoms' charges, and gives any maximum of the density on a bond between two like atoms of a non-metal or metalloid to those atoms.", "Electrons between the atoms, as in an electride, count as an atom's unless the density has a maximum there."], "values": {"mean_charges_e": {"Ti": 1.55, "Rh": -0.58, "P": -0.19}, "charges_of_unlike_sites_e": {"Rh1": -0.58, "Rh2": -0.55, "Rh3": -0.61}, "mean_basin_volumes_Å3": {"Ti": 8.8, "Rh": 15.7, "P": 12.9}}, "structure": {"cell": {"a": 5.399, "b": 10.388, "c": 3.887}, "sites": [["Ti", "4g", 0.1672, 0.1433, 0], ["Rh", "2b", 0, 0, 0.5], ["Rh", "4g", 0.1809, 0.3982, 0], ["Rh", "4h", 0.0797, 0.7367, 0.5], ["P", "2d", 0, 0.5, 0.5]], "relaxed_in": "r²SCAN", "starting_structure": "a guess, made by putting other elements into another crystal's structure, and relaxing or resizing it with learned potentials"}, "ground_state": {"method": "r²SCAN", "program": "our DFT code", "energy_above_hull_meV_per_atom": 0, "magnetic_order": "none"}, "run_times": {"this_property": ["Our DFT code, r²SCAN single point with Bader charges (16 atoms, 420 k-points): 22 s on 16 vCPUs (AMD EPYC)."]}}